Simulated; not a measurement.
{"formula": "Ag5(AsO4)Se", "space_group": "P4/nmm", "property": "elastic stiffness", "method": {"name": "r²SCAN, from the stresses under strains of about 1% with the atoms relaxed, at 0 K", "program": "dft", "known_error": "In our tests of r²SCAN on semiconductors and insulators without moments, the bulk modulus was typically 6% from the measured one (167 crystals), and the shear modulus 4%, mostly too high (57). The strained cells have tetrahedra with Blöchl's correction."}, "notes": ["The constants are the independent ones, in Voigt's notation, with x along a and y in the plane of a and b.", "The first three moduli are a polycrystal's, as Hill's means of Reuss's and Voigt's bounds, and they give the sound speeds and the Debye temperature. The hydrostatic bulk modulus is a single crystal's, in the limit of zero pressure. The minimum conductivity is Cahill's estimate of what vibrations alone would carry in the same solid fully disordered, at high temperature, and isn't the crystal's.", "An elastically stable crystal can still have unstable vibrations.", "The remaining notes are on the crystal's structure and ground state.", "r²SCAN puts Cu's and Ag's filled d levels too high, so such a compound's gap is typically 0.8 to 1.5 eV too narrow, and can close."], "values": {"bulk_modulus_GPa": 64.7, "shear_modulus_GPa": 20.1, "young_modulus_GPa": 54.6, "poisson_ratio": 0.36, "elastically_stable": true, "elastic_constants_GPa": {"C11": 83.9, "C12": 51.1, "C13": 55.7, "C33": 90.5, "C44": 21.8, "C66": 27.1}, "density_g_per_cm3": 7.0, "hydrostatic_bulk_modulus_GPa": 64.5, "bulk_modulus_bounds_GPa": [64.5, 64.8], "shear_modulus_bounds_GPa": [19.7, 20.5], "universal_anisotropy_index": 0.22, "bulk_over_shear_modulus": 3.22, "young_moduli_along_x_y_z_GPa": [43.9, 43.9, 44.5], "linear_compressibilities_along_x_y_z_per_TPa": [5.79, 5.79, 3.93], "longitudinal_sound_speed_km_per_s": 3.62, "transverse_sound_speed_km_per_s": 1.69, "mean_sound_speed_km_per_s": 1.91, "debye_temperature_K": 224, "minimum_lattice_thermal_conductivity_W_per_m_K": 0.61}, "structure": {"origin_choice": 2, "cell": {"a": 7.018, "c": 7.299}, "sites": [["Ag", "2c", 0.25, 0.25, 0.0299], ["Ag", "8j", 0.0346, 0.0346, 0.3056], ["As", "2a", 0.75, 0.25, 0], ["O", "8i", 0.25, 0.5525, 0.8654], ["Se", "2c", 0.25, 0.25, 0.5016]], "relaxed_in": "r²SCAN", "starting_structure": "a guess, made by putting other elements into another crystal's structure, and relaxing or resizing it with learned potentials"}, "ground_state": {"method": "r²SCAN", "program": "dft", "energy_above_hull_meV_per_atom": 0, "magnetic_order": "none"}, "run_times": {"this_property": ["r²SCAN relaxation in a fixed cell for the elastic constants, 4 runs (22 atoms, 10×10×10 k-mesh): from 59 s (4 steps) to 1.8 min (8 steps) on 16 vCPUs (AMD EPYC), summing to 5.7 min."]}}